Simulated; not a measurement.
{"series": "Interstitials at the intrinsic stacking fault on (1 1 1) in diamond-cubic Si", "what_changes": "the guest", "about": "These values are gathered from the members' own records, and the series may have further members that aren't given here. A pair of members is compared in the methods that have both. The methods disagree on it if two put it in opposite orders, each by more than any stated margin, and it's otherwise too close to tell if one is within that margin. Signs are counted likewise. A percentage is null where the mean size is within the margin. Agreement between methods doesn't show that they're right.", "quantities": [{"quantity": "the segregation energy on the lowest site found in the fault's own layers, in eV", "methods_and_checks": ["Each energy is against a site far from the fault, and is negative where the fault binds the guest. r²SCAN relaxed a member in VASP 6.6.1, with plane waves and PAW, and any other functional is a single point on that structure, scaled to its own volume but for HSE06, which had one k-point and adds r²SCAN's change from that to its mesh. No segregation energy has been checked against a measurement. Any checks and tests that are quoted were made in another program, our DFT code, on like cells. On 33 cases in semiconductors, the two programs' segregation energies differed on average by 0.005 eV (2%) in r²SCAN and 0.004 (2%) in HSE06, and at most by 0.04 of 1.5 eV."], "members": [{"member": "interstitial H, at a charge of +1", "r2SCAN": -0.036, "HSE06": -0.033, "PBEsol": -0.034}, {"member": "interstitial He, neutral", "r2SCAN": -0.343, "HSE06": -0.323, "PBEsol": -0.296}, {"member": "interstitial Li, at a charge of +1", "r2SCAN": -0.146, "HSE06": -0.129, "PBEsol": -0.153}, {"member": "interstitial O, neutral", "r2SCAN": -0.02, "HSE06": -0.01, "PBEsol": -0.006}, {"member": "interstitial Na, at a charge of +1", "r2SCAN": -0.73, "HSE06": -0.713, "PBEsol": -0.702}, {"member": "interstitial Ar, neutral", "r2SCAN": -1.72, "HSE06": -1.677, "PBEsol": -1.571}, {"member": "interstitial K, at a charge of +1", "r2SCAN": -1.604, "HSE06": -1.559, "PBEsol": -1.473}, {"member": "interstitial Ni, neutral", "r2SCAN": -0.328, "HSE06": -0.257, "PBEsol": -0.361}, {"member": "interstitial Cu, at a charge of +1", "r2SCAN": -0.068, "HSE06": 0.04, "PBEsol": 0.009}, {"member": "interstitial Pd, neutral", "r2SCAN": -0.14, "HSE06": -0.101, "PBEsol": -0.024}, {"member": "interstitial Ag, at a charge of +1", "r2SCAN": -0.245, "HSE06": -0.266, "PBEsol": -0.217}, {"member": "interstitial Pt, neutral", "r2SCAN": -0.425, "HSE06": -0.373, "PBEsol": -0.378}, {"member": "interstitial Au, at a charge of +1", "r2SCAN": -0.31, "HSE06": -0.256, "PBEsol": -0.274}], "agreement": {"margin": 0.01, "all methods": {"on_each_member's_sign": {"agree": 11, "disagree": 1, "too_close_to_tell": 1}, "on_each_pair's_order": {"agree": 70, "disagree": 3, "too_close_to_tell": 5}}, "HSE06 against r2SCAN": {"on_each_member's_sign": {"agree": 11, "disagree": 1, "too_close_to_tell": 1}, "on_each_pair's_order": {"agree": 72, "disagree": 2, "too_close_to_tell": 4}, "mean_difference": 0.0352, "mean_absolute_difference_as_percent_of_the_mean_size": 8.2, "mean_absolute_difference_in_changes_between_members_as_percent_of_their_mean_size": 6.7}, "PBEsol against r2SCAN": {"on_each_member's_sign": {"agree": 11, "disagree": 0, "too_close_to_tell": 2}, "on_each_pair's_order": {"agree": 73, "disagree": 3, "too_close_to_tell": 2}, "mean_difference": 0.0488, "mean_absolute_difference_as_percent_of_the_mean_size": 11.7, "mean_absolute_difference_in_changes_between_members_as_percent_of_their_mean_size": 11.3}}}]}